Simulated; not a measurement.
{"material": "Cc Ga₂Se₃(010) on Pn-3m SiC₂N₄(110)", "family": "junctions of semiconductors and insulators", "design": {"substrate": "SiC2N4", "film": "Ga2Se3", "fit": 1}, "method": "One abrupt interface between two stoichiometric slabs in vacuum, at 0 K, with the film strained to the substrate. Each crystal was relaxed beforehand in r²SCAN+rVV10 in VASP. The learned potential PET-MAD ranked its faces and endings, and with D3 chose the arrangement, and but for a ferromagnet set the film's thinning and inner displacements and each slab's far face, which DFT holds as they are. r²SCAN+rVV10 in our DFT code (PAW, 480 eV, dipole correction) relaxed up to 6 Å on each side of the interface, and the same atoms of each slab alone, for up to three pairs of endings. The values are those of the pair with the highest work of separation less what its two cuts cost in the potential. Band edges are those of the unstrained bulk crystals in HSE06, plus any spin–orbit shift from r²SCAN in VASP, lined up by the atoms' potentials in each slab's middle, and followed to the interface along any field there.", "check_against_measurements": {"summary": "The valence offsets were compared with published measurements on 103 pairs, whatever face was measured, and the conduction offsets on 40, many of them derived from measured gaps. They were 0.91 and 0.93 eV off (root mean square). Half of the valence offsets were within 0.38 eV, but 19 missed by over 1 eV, and the worst by 3.9 eV. Sorted afterwards, those with a face that is said to be made neutral by a partly filled plane, or with a warning of a field, did no better than predicting no change, and those with a gap of over 6 eV were about 1.2 eV off. The work and the dipole are unchecked. About a fifth of the library was added after this comparison: most of its magnets, ordered alloys and semimetals, every crystal of over 24 atoms, and those with Pr, Nd or a noble gas.", "properties": {"valence offset": {"bar": "missed, with a mean error in a change of 0.92 eV, against a bar of 0.35 and 1.76 for predicting no change", "least_change_taken_as_resolved": "0.95 eV"}, "conduction offset": {"bar": "missed, with a mean error in a change of 0.70 eV, against a bar of 0.35 and 1.42 for predicting no change", "least_change_taken_as_resolved": "0.95 eV"}}}, "warnings": ["Nothing tests whether the two crystals would react, or whether this interface could be grown. Other faces, endings or oxygen contents can give very different values."], "caution": "Some of these results are doubtful; see the notes after them.", "substrate": {"formula": "SiC2N4", "space_group": "Pn-3m", "lattice_lengths_A": [6.639, 6.639, 6.639], "face": "(110)", "cells_in_the_ending": 1, "outer_planes_before_relaxing": "N, C at 1.0 Å, N at 2.0 Å", "hse06_gap_eV": 5.56, "spin_orbit_coupling_included": false, "bare_ionisation_energy_eV": 7.88, "bare_electron_affinity_eV": 2.32}, "film": {"formula": "Ga2Se3", "space_group": "Cc", "lattice_lengths_A": [6.68, 11.665, 6.658], "face": "(010)", "cells_in_the_ending": 1, "outer_planes_before_relaxing": "GaSe₂, Ga₂Se₂ at 2.0 Å", "hse06_gap_eV": 2.06, "spin_orbit_coupling_included": true, "bare_ionisation_energy_eV": 5.78, "bare_electron_affinity_eV": 3.73}, "fit": "3 cells of Ga₂Se₃(010) on 2 of SiC₂N₄(110), with [001] along [001], in 124.7 Å² and 232 atoms; the film is strained by +0.1% and −1.4% in the plane and +0.4% along its normal", "values": {"valence_offset_eV": 0.71, "conduction_offset_eV": -2.8, "work_of_separation_J_per_m2": 0.4, "shortest_distance_across_A": 1.9, "interface_dipole_eV": -1.39, "alignment": "straddling (type I), with the lower conduction edge in Ga₂Se₃ and the higher valence edge in Ga₂Se₃"}, "standard_errors": {"valence_offset_eV": 0.11, "conduction_offset_eV": 0.11}, "definitions": {"valence_offset_eV": "The film's valence edge less the substrate's.", "conduction_offset_eV": "The film's conduction edge less the substrate's.", "work_of_separation_J_per_m2": "The energy to part the interface into two relaxed slabs, with the film still strained.", "shortest_distance_across_A": "The shortest distance between an atom of the substrate and one of the film.", "interface_dipole_eV": "How far joining raises the film's levels against the substrate's, from where a common vacuum level puts them.", "standard_errors": "Rough allowances for tied endings, a field in a slab or charge in r²SCAN's bands. They aren't statistical, and leave out the method's own error."}, "search": ["the learned potential PET-MAD, with D3's dispersion, relaxed 32 placings, and has a work of separation of 0.23 J/m² for this one", "SiC₂N₄ ends, before relaxing and in one cell of its face, in N, C at 1.0 Å, N at 2.0 Å", "Ga₂Se₃ ends, before relaxing and in one cell of its face, in GaSe₂, Ga₂Se₂ at 2.0 Å"], "other_endings": [], "bonding": "shortest distance across 1.90 Å (Ga–N, the film's atom first); contacts within 1.17 times their covalent radii and 0.7 Å of both atoms' shortest: Ga–N 1.6 per nm² at 1.90 Å, Se–Si 1.6 per nm² at 2.27–2.30 Å", "structure": {"cell_A": [[6.639, 0.0, 0.0], [0.0, 18.779, 0.0], [0.0, 0.0, 56.0]], "symbols": "N C N Si Si C C N N N N N N C C N N Si Si C C N N N N N N C C N N Si Si C C N N N N N N C C N N Si Si C C N N N N N C N N C N Si Si C C N N N N N N C C N N Si Si C C N N N N N N C C N N Si Si C C N N N N N N C C N N Si Si C C N N N N N C N Se Se Ga Se Ga Ga Se Ga Se Se Se Se Ga Se Ga Ga Se Ga Se Se Se Se Ga Se Ga Ga Se Ga Se Se Se Se Ga Se Ga Ga Se Ga Se Se Se Se Ga Se Ga Ga Se Ga Se Se Se Se Ga Se Ga Ga Se Ga Se Se Se Se Ga Se Ga Ga Se Ga Se Se Se Se Ga Se Ga Ga Se Ga Se Se Se Se Ga Se Ga Ga Se Ga Se Se Se Se Ga Se Ga Ga Se Ga Se Se Se Se Ga Se Ga Ga Se Ga Se Se Se Se Ga Se Ga Ga Se Ga Se Se", "substrate_atoms": 112, "positions_from_the_learned_potential_A": [[1.83, 4.97, 6.96], [1.46, 5.06, 8.08], [1.13, 5.14, 9.3], [6.59, 5.15, 10.41], [3.69, 0.44, 10.94], [4.73, 7.36, 10.54], [5.07, 2.67, 10.3], [3.88, 8.24, 10.78], [5.46, 6.46, 10.32], [4.66, 1.5, 10.18], [5.55, 3.74, 10.37], [2.43, 1.0, 11.84], [0.52, 5.23, 12.0], [1.7, 0.45, 12.66], [1.46, 4.98, 12.72], [0.97, 0.0, 13.47], [2.35, 4.69, 13.47], [0.0, 0.0, 14.83], [3.32, 4.69, 14.83], [4.98, 2.35, 14.83], [4.98, 7.04, 14.83], [4.29, 3.33, 14.83], [5.67, 1.37, 14.83], [4.29, 6.06, 14.83], [5.67, 8.02, 14.83], [2.35, 4.69, 16.2], [0.97, 0.0, 16.2], [1.66, 4.69, 17.18], [1.66, 0.0, 17.18], [0.97, 4.69, 18.16], [2.35, 0.0, 18.16], [0.0, 4.69, 19.53], [3.32, 0.0, 19.53], [4.98, 7.04, 19.53], [4.98, 2.35, 19.53], [4.29, 8.02, 19.53], [5.67, 6.06, 19.53], [4.29, 1.37, 19.53], [5.67, 3.33, 19.53], [2.3, 0.04, 20.9], [0.97, 4.66, 20.95], [1.21, 18.42, 21.18], [1.8, 4.65, 21.79], [0.08, 18.02, 21.45], [2.67, 4.75, 22.67], [6.14, 17.77, 23.02], [3.75, 3.72, 23.35], [4.24, 1.11, 23.32], [5.5, 5.54, 23.87], [3.5, 2.1, 23.3], [4.85, 0.09, 23.32], [5.13, 4.35, 23.98], [5.92, 6.63, 23.74], [0.76, 17.88, 24.1], [0.69, 18.4, 25.23], [2.62, 6.37, 25.94], [1.83, 14.36, 6.96], [1.46, 14.45, 8.08], [1.13, 14.53, 9.3], [6.59, 14.54, 10.41], [3.69, 9.83, 10.94], [4.73, 16.75, 10.54], [5.07, 12.06, 10.3], [3.88, 17.63, 10.78], [5.46, 15.85, 10.32], [4.66, 10.89, 10.18], [5.55, 13.13, 10.37], [2.43, 10.39, 11.84], [0.52, 14.62, 12.0], [1.7, 9.84, 12.66], [1.46, 14.37, 12.72], [0.97, 9.39, 13.47], [2.35, 14.08, 13.47], [0.0, 9.39, 14.83], [3.32, 14.08, 14.83], [4.98, 11.74, 14.83], [4.98, 16.43, 14.83], [4.29, 12.72, 14.83], [5.67, 10.76, 14.83], [4.29, 15.45, 14.83], [5.67, 17.41, 14.83], [2.35, 14.08, 16.2], [0.97, 9.39, 16.2], [1.66, 14.08, 17.18], [1.66, 9.39, 17.18], [0.97, 14.08, 18.16], [2.35, 9.39, 18.16], [0.0, 14.08, 19.53], [3.32, 9.39, 19.53], [4.98, 16.43, 19.53], [4.98, 11.74, 19.53], [4.29, 17.41, 19.53], [5.67, 15.45, 19.53], [4.29, 10.76, 19.53], [5.67, 12.72, 19.53], [2.34, 9.46, 20.91], [0.99, 14.07, 20.94], [1.43, 8.88, 21.45], [1.8, 13.58, 21.66], [0.49, 8.35, 22.0], [2.6, 13.08, 22.44], [0.17, 8.09, 23.65], [4.03, 12.71, 23.12], [5.03, 10.27, 23.84], [5.26, 15.06, 23.27], [4.22, 11.17, 23.58], [5.73, 9.35, 24.1], [5.16, 13.84, 23.5], [5.39, 16.22, 23.09], [1.55, 8.08, 24.58], [2.07, 7.2, 25.27], [0.67, 0.13, 26.3], [2.93, 6.57, 49.04], [0.9, 9.55, 48.89], [0.45, 11.77, 48.43], [4.05, 9.62, 47.06], [6.36, 8.89, 46.95], [2.01, 5.83, 46.97], [6.29, 6.47, 46.74], [3.04, 8.72, 45.02], [3.08, 6.39, 44.95], [0.81, 9.76, 44.93], [4.13, 9.77, 43.09], [6.43, 6.39, 43.06], [6.34, 8.72, 43.02], [2.94, 6.47, 41.2], [5.28, 5.78, 41.11], [3.06, 8.92, 41.05], [0.73, 9.6, 40.97], [4.13, 11.85, 39.14], [4.22, 9.52, 39.11], [6.34, 6.64, 39.08], [3.02, 6.64, 37.23], [0.9, 9.52, 37.2], [0.81, 11.85, 37.17], [4.05, 9.6, 35.34], [6.38, 8.91, 35.26], [1.96, 5.79, 35.2], [6.26, 6.47, 35.12], [3.02, 8.72, 33.29], [3.11, 6.39, 33.26], [0.81, 9.77, 33.23], [4.12, 9.76, 31.37], [6.38, 6.39, 31.41], [6.34, 8.7, 31.29], [2.93, 6.42, 29.54], [5.31, 5.82, 29.37], [3.04, 8.81, 29.37], [0.73, 9.61, 29.26], [3.76, 11.76, 27.93], [4.24, 9.55, 27.45], [6.2, 6.52, 27.33], [0.71, 0.31, 49.04], [5.32, 3.29, 48.89], [4.87, 5.51, 48.43], [1.84, 3.36, 47.06], [4.15, 2.63, 46.95], [6.44, 18.35, 46.97], [4.08, 0.21, 46.74], [0.82, 2.46, 45.02], [0.87, 0.13, 44.95], [5.24, 3.5, 44.93], [1.92, 3.51, 43.09], [4.22, 0.13, 43.06], [4.13, 2.46, 43.02], [0.73, 0.21, 41.2], [3.06, 18.3, 41.11], [0.85, 2.66, 41.05], [5.15, 3.34, 40.97], [1.91, 5.59, 39.14], [2.01, 3.26, 39.11], [4.13, 0.38, 39.08], [0.81, 0.38, 37.23], [5.32, 3.26, 37.2], [5.23, 5.59, 37.17], [1.83, 3.34, 35.34], [4.17, 2.65, 35.26], [6.38, 18.3, 35.2], [4.04, 0.21, 35.12], [0.81, 2.46, 33.29], [0.9, 0.13, 33.26], [5.24, 3.51, 33.23], [1.92, 3.52, 31.39], [4.18, 0.13, 31.42], [4.13, 2.45, 31.29], [0.74, 0.24, 29.7], [3.09, 18.4, 29.38], [0.84, 2.63, 29.34], [5.16, 3.36, 29.29], [1.75, 5.63, 27.5], [1.99, 3.29, 27.41], [4.04, 0.29, 27.35], [5.14, 12.83, 49.04], [3.11, 15.81, 48.89], [2.66, 18.03, 48.43], [6.27, 15.88, 47.06], [1.93, 15.15, 46.95], [4.23, 12.09, 46.97], [1.87, 12.73, 46.74], [5.25, 14.98, 45.02], [5.3, 12.65, 44.95], [3.03, 16.02, 44.93], [6.34, 16.03, 43.09], [2.0, 12.65, 43.06], [1.91, 14.98, 43.02], [5.15, 12.73, 41.2], [0.85, 12.04, 41.11], [5.28, 15.18, 41.05], [2.94, 15.86, 40.97], [6.34, 18.11, 39.14], [6.43, 15.78, 39.11], [1.92, 12.9, 39.08], [5.24, 12.9, 37.23], [3.11, 15.78, 37.2], [3.02, 18.11, 37.17], [6.26, 15.86, 35.34], [1.96, 15.17, 35.26], [4.17, 12.05, 35.2], [1.83, 12.73, 35.12], [5.23, 14.98, 33.29], [5.33, 12.65, 33.26], [3.02, 16.03, 33.23], [6.33, 16.03, 31.39], [1.97, 12.65, 31.35], [1.91, 14.98, 31.28], [5.18, 12.76, 29.58], [0.88, 12.08, 29.33], [5.22, 15.21, 29.34], [2.91, 15.9, 29.28], [6.21, 18.23, 27.72], [6.4, 15.86, 27.46], [1.83, 12.84, 27.26]], "relaxed_positions_A": [[1.83, 4.97, 6.96], [1.46, 5.06, 8.08], [1.13, 5.14, 9.3], [6.59, 5.15, 10.41], [3.69, 0.44, 10.94], [4.73, 7.36, 10.54], [5.07, 2.67, 10.3], [3.88, 8.24, 10.78], [5.46, 6.46, 10.32], [4.66, 1.5, 10.18], [5.55, 3.74, 10.37], [2.43, 1.0, 11.84], [0.52, 5.23, 12.0], [1.7, 0.45, 12.66], [1.46, 4.98, 12.72], [0.97, 0.0, 13.47], [2.35, 4.69, 13.47], [0.0, 0.0, 14.83], [3.32, 4.69, 14.83], [4.98, 2.35, 14.83], [4.98, 7.04, 14.83], [4.29, 3.33, 14.83], [5.67, 1.37, 14.83], [4.29, 6.06, 14.83], [5.67, 8.02, 14.83], [2.35, 4.69, 16.2], [0.97, 0.0, 16.2], [1.66, 4.69, 17.18], [1.66, 0.0, 17.18], [0.97, 4.69, 18.16], [2.35, 0.0, 18.16], [0.0, 4.69, 19.53], [3.32, 0.0, 19.53], [4.98, 7.04, 19.53], [4.98, 2.35, 19.53], [4.29, 8.02, 19.53], [5.67, 6.06, 19.53], [4.29, 1.37, 19.53], [5.67, 3.33, 19.53], [2.28, 0.04, 20.86], [0.98, 4.71, 20.9], [1.14, 18.5, 21.09], [1.36, 4.48, 22.03], [-0.02, 18.21, 21.31], [1.74, 4.3, 23.16], [5.93, 17.87, 22.84], [3.02, 3.72, 24.14], [4.08, 1.19, 23.43], [4.95, 5.71, 23.58], [3.36, 2.13, 23.66], [4.72, 0.21, 23.17], [4.39, 4.68, 23.84], [5.59, 6.68, 23.25], [0.59, 17.89, 23.92], [0.62, 18.49, 24.99], [2.56, 7.01, 25.39], [1.83, 14.36, 6.96], [1.46, 14.45, 8.08], [1.13, 14.53, 9.3], [6.59, 14.54, 10.41], [3.69, 9.83, 10.94], [4.73, 16.75, 10.54], [5.07, 12.06, 10.3], [3.88, 17.63, 10.78], [5.46, 15.85, 10.32], [4.66, 10.89, 10.18], [5.55, 13.13, 10.37], [2.43, 10.39, 11.84], [0.52, 14.62, 12.0], [1.7, 9.84, 12.66], [1.46, 14.37, 12.72], [0.97, 9.39, 13.47], [2.35, 14.08, 13.47], [0.0, 9.39, 14.83], [3.32, 14.08, 14.83], [4.98, 11.74, 14.83], [4.98, 16.43, 14.83], [4.29, 12.72, 14.83], [5.67, 10.76, 14.83], [4.29, 15.45, 14.83], [5.67, 17.41, 14.83], [2.35, 14.08, 16.2], [0.97, 9.39, 16.2], [1.66, 14.08, 17.18], [1.66, 9.39, 17.18], [0.97, 14.08, 18.16], [2.35, 9.39, 18.16], [0.0, 14.08, 19.53], [3.32, 9.39, 19.53], [4.98, 16.43, 19.53], [4.98, 11.74, 19.53], [4.29, 17.41, 19.53], [5.67, 15.45, 19.53], [4.29, 10.76, 19.53], [5.67, 12.72, 19.53], [2.3, 9.45, 20.87], [0.98, 14.07, 20.91], [1.26, 8.99, 21.28], [1.5, 13.63, 21.9], [0.21, 8.56, 21.69], [2.01, 13.2, 22.91], [-0.38, 8.22, 23.26], [3.33, 13.03, 23.96], [4.54, 10.43, 23.7], [4.84, 15.28, 23.22], [4.02, 11.51, 23.85], [5.03, 9.34, 23.58], [4.51, 14.17, 23.59], [5.22, 16.33, 22.78], [0.9, 8.44, 24.34], [1.72, 7.69, 24.86], [0.68, 0.27, 26.06], [3.0, 6.45, 48.69], [0.97, 9.42, 48.54], [0.52, 11.64, 48.08], [4.13, 9.5, 46.71], [6.43, 8.77, 46.6], [2.09, 5.71, 46.62], [6.37, 6.35, 46.39], [3.11, 8.59, 44.67], [3.16, 6.27, 44.6], [0.89, 9.64, 44.58], [4.21, 9.64, 42.74], [6.51, 6.26, 42.71], [6.41, 8.59, 42.67], [3.01, 6.35, 40.85], [5.35, 5.66, 40.76], [3.14, 8.79, 40.7], [0.8, 9.47, 40.62], [4.2, 11.72, 38.79], [4.3, 9.4, 38.76], [6.42, 6.51, 38.73], [3.1, 6.51, 36.88], [0.97, 9.39, 36.85], [0.88, 11.72, 36.82], [4.12, 9.48, 34.99], [6.46, 8.79, 34.91], [2.03, 5.66, 34.85], [6.33, 6.34, 34.77], [3.1, 8.59, 32.94], [3.19, 6.27, 32.91], [0.88, 9.64, 32.88], [4.21, 9.63, 31.01], [6.44, 6.23, 31.03], [6.41, 8.54, 30.97], [3.03, 6.35, 28.99], [5.44, 5.76, 28.93], [3.16, 8.75, 28.97], [0.77, 9.43, 28.87], [3.93, 11.8, 27.18], [4.18, 9.53, 26.96], [6.26, 6.36, 26.87], [0.79, 0.19, 48.69], [5.4, 3.16, 48.54], [4.95, 5.38, 48.08], [1.92, 3.24, 46.71], [4.22, 2.51, 46.6], [6.52, 18.23, 46.62], [4.15, 0.09, 46.39], [0.9, 2.34, 44.67], [0.95, 0.01, 44.6], [5.32, 3.38, 44.58], [1.99, 3.38, 42.74], [4.29, 0.0, 42.71], [4.2, 2.33, 42.67], [0.8, 0.09, 40.85], [3.14, 18.18, 40.76], [0.93, 2.53, 40.7], [5.23, 3.21, 40.62], [1.99, 5.46, 38.79], [2.08, 3.14, 38.76], [4.2, 0.25, 38.73], [0.89, 0.25, 36.88], [5.4, 3.13, 36.85], [5.31, 5.46, 36.82], [1.91, 3.22, 34.99], [4.24, 2.53, 34.91], [6.46, 18.18, 34.85], [4.12, 0.08, 34.77], [0.88, 2.33, 32.94], [0.98, 0.01, 32.91], [5.31, 3.38, 32.88], [2.02, 3.45, 31.0], [4.21, -0.01, 31.1], [4.22, 2.29, 30.95], [0.78, -0.02, 29.39], [3.19, 18.25, 29.03], [0.68, 2.29, 29.4], [5.22, 3.22, 28.88], [1.95, 5.85, 26.77], [2.52, 3.59, 26.35], [4.02, 0.21, 27.01], [5.22, 12.7, 48.69], [3.18, 15.68, 48.54], [2.74, 17.9, 48.08], [6.34, 15.76, 46.71], [2.01, 15.03, 46.6], [4.3, 11.97, 46.62], [1.94, 12.61, 46.39], [5.33, 14.85, 44.67], [5.37, 12.53, 44.6], [3.1, 15.9, 44.58], [6.42, 15.9, 42.74], [2.08, 12.52, 42.71], [1.99, 14.85, 42.67], [5.23, 12.61, 40.85], [0.92, 11.92, 40.76], [5.35, 15.05, 40.7], [3.01, 15.73, 40.62], [6.42, 17.98, 38.79], [6.51, 15.66, 38.76], [1.99, 12.77, 38.73], [5.31, 12.77, 36.88], [3.19, 15.65, 36.85], [3.09, 17.98, 36.82], [6.33, 15.74, 34.99], [2.03, 15.05, 34.91], [4.25, 11.92, 34.85], [1.91, 12.6, 34.77], [5.31, 14.85, 32.94], [5.4, 12.53, 32.91], [3.1, 15.9, 32.88], [6.42, 15.88, 31.04], [2.18, 12.53, 30.96], [2.0, 14.89, 30.95], [5.21, 12.68, 29.07], [0.76, 11.78, 29.32], [5.34, 15.14, 28.94], [3.0, 15.76, 28.93], [6.2, 18.17, 27.31], [6.49, 15.8, 27.07], [2.6, 13.38, 26.11]], "largest_force_eV_per_A": 0.07}, "notes_on_the_results": {"known_limit": "An outer plane is only partly filled on SiC₂N₄(110) (which keeps N of a plane of N₂). Such a face's bare levels may be far from a real surface's, and so may the line-up where the crystals hardly bond. The comparison with measurements didn't count these among its partly filled polar planes. The crystals have begun to react or mix, which the values include, where atoms have lost at least half of their shortest bonds to their own crystal and are bonded to the other: 2 Se of Ga₂Se₃ (from Ga to Si). Our DFT code often warns that a k-mesh, which is shifted off Γ, lacks the crystal's symmetry. For 107 bulk crystals with that warning, the HSE06 gaps were within 0.1 eV of VASP's. Its effect on the slabs is untested.", "warnings": ["The slab of SiC₂N₄ carries a field, by which its levels are put 0.72 eV higher at the interface than in its middle. The values are less sure for that.", "Alone, the slab of SiC₂N₄ has states deep in its gap, as a face that isn't fully reconstructed does. Its bare levels, the dipole and the work may therefore be far from a real surface's.", "The interface has rearranged, moving an atom of N in SiC₂N₄ by 3.2 Å and an atom of Se in Ga₂Se₃ by 1.3 Å. The work includes that, and another search could end elsewhere."]}, "run_times": ["structure search with the learned potential PET-MAD and D3 (232 atoms): 1,129 s on 16 vCPUs (AMD EPYC).", "r²SCAN+rVV10 potentials and edges of a bulk crystal in our DFT code, 2 runs (10 to 14 atoms): 5 to 39 s each on 16 vCPUs (AMD EPYC).", "HSE06 band edges of a bulk crystal in our DFT code, 2 runs (10 to 14 atoms): 7 to 19 s each on 16 vCPUs (AMD EPYC).", "r²SCAN+rVV10 relaxation of a slab in our DFT code, 2 runs (232 atoms): 937 to 2,178 s each on 60 vCPUs (AMD EPYC).", "r²SCAN+rVV10 single point of a slab in our DFT code (232 atoms): 502 s on 60 vCPUs (AMD EPYC).", "r²SCAN+rVV10 relaxation of a slab in our DFT code, 2 runs (112 to 120 atoms): 199 to 814 s each on 16 vCPUs (AMD EPYC).", "r²SCAN+rVV10 relaxation of a slab in our DFT code (112 atoms): 1,902 s on 16 vCPUs (AMD EPYC).", "r²SCAN+rVV10 single point of a slab in our DFT code (112 atoms): 378 s on 16 vCPUs (AMD EPYC).", "r²SCAN+rVV10 single point of a slab in our DFT code (120 atoms): 175 s on 16 vCPUs (AMD EPYC)."]}